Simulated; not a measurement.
{"property": "local vibrational modes of a defect", "host": "4H-SiC", "formula": "SiC", "defect": "a vacancy of Si paired with an interstitial H", "symbol": "v_Si–H_i", "charge": "-2", "space_group_of_the_host": "P6_3mc", "series": ["Local modes of an interstitial H paired with another defect, in 4H-SiC", "Local modes of v_Si–H_i in 4H-SiC, by charge", "Local modes of v_Si–H_i(-2) across hosts"], "method": "Every value is calculated by DFT, and not measured, in the plane-wave PAW program VASP 6.6.1, and is in the meta-GGA r²SCAN unless it's under another method's name. The cell has 96 sites, on the lattice of r²SCAN in our DFT code, with one mean-value k-point, a cutoff of 500 eV and the PAW files C_GW_new, H_GW and Si. Its charge has a uniform background, and its forces no correction for that. Each run began with a rough one in PBEsol, from neutral atoms, whose mismatch in charge can set off a BRMIX warning there. The form and spin that it starts from were the lowest at this charge in HSE06, in a search of many sites, shapes and spins in our DFT code, on an earlier build, in which this charge is stable for some Fermi levels. That leaves out states whose carrier spreads into the host's bands. Such a search misses a lower form in about 4% of cases. r²SCAN relaxed that start, and moved the light atom (H#1) by ±0.02 Å along three axes. The other force constants began as the perfect supercell's in r²SCAN, with guessed springs for new bonds. Those that a local mode needs were then calculated, by further moves along it, until at least 95% of it lay along calculated moves. That analysis is by our own code. To compare methods, the screened hybrid HSE06 and the GGAs PBEsol and RPBE were each set to relax the defect in that cell, and to move it there along the highest of those modes, up to three (only the highest of a degenerate set), allowing for a small change in their shape. All keep that one lattice. Each method's own would change its values. A stretch's anharmonic levels solve Schrödinger's equation on r²SCAN's curve along that mode alone. That leaves out its coupling to bends, rotation and the neighbours' own motion, which matters most for H between two atoms or in a strong hydrogen bond. There is no dispersion term, spin–orbit coupling, temperature or zero-point expansion of the lattice.", "lab_check": "For modes of H, r²SCAN passed a check against 43 measured lines, mostly stretches, in Si, Ge, III–V and II–VI compounds and oxides. Taking the anharmonic fundamental where one is given, it was 3.3% off on average and 12% at worst, and its changes between defects in one host were 15% off, with the right sign in all 61 that were over 3%. Ten of those stretches have only a harmonic value, which was 5% too high on average. With the same anharmonic shifts, HSE06 was about 4% off (mostly too high), PBEsol 6% (mostly too low) and RPBE 3%. Over both H and heavier atoms, 45 isotope shifts were 4.6% off. Most of the measured lines were read in abstracts, reviews and tables, and no mode in a gap of the host's bands was among them.", "known_error": "In 95 defects in oxides, nitrides and other crystals with wide gaps, a cell of about twice this size changed local modes by 0.5% on average and 2.6% at most, but for one that relaxed otherwise. A 2×2×2 k-mesh changed those of about 120 defects by 0.2% on average and 3% at most. Harder PAW files at 950 eV changed 115 defects' modes by 0.5% on average and 7% at most. Moving every atom changed three defects' by at most 0.2%. A mode near a band's edge can count as local in one cell and not in another, and one can be missed if it's weakly localised, above all in a gap, or if it lies mostly on a displaced neighbour. Under 1,000 cm⁻¹ HSE06's values, which come from its forces, are now and then rough. ", "definitions": "A local mode here lies outside the perfect crystal's phonon bands (over 1% above their top, or in a gap and 2.5% clear of them), and has at least 30% of its kinetic energy on the light atoms and their neighbours. The defect's other atoms may have modes of their own, which are given apart, and only where they were calculated and lie over 2% above the bands. The point group is that of the atoms within about 3 Å of the defect, to 0.05 Å. Modes that it makes degenerate are given as one, at their mean, since the cell's shape and its k-points can split them, and can lower the point group too. Wavenumbers are harmonic unless they're called anharmonic, and are for each element's commonest isotope. Whether a mode shows in infrared absorption or Raman scattering isn't calculated. A light atom's force constants and own wavenumbers are with every other atom held, along its three principal axes, and aren't lines of a spectrum. Its quartiles are those of the wavenumbers among which its kinetic energy along that axis is shared once all atoms move. Inside the host's bands these are rough, since they rest mostly on the perfect crystal's force constants, and are no sharp lines. A small v is a vacancy.", "structure_in_r²SCAN": {"shape": "One H lies between the sites, with 1 C at 1.10 Å. A 4-fold site of Si is empty, 0.88 Å from the H.", "point_group": "C1, but within 0.15 Å of Cs", "atoms_Å": {"H#1": "0.000 0.000 0.000", "C#2": "-0.902 0.491 -0.395", "C#3": "0.716 -2.405 -0.433"}, "largest_force_left_eV/Å": 0.009}, "electrons_in_r²SCAN": {"net_spin_μB": 1, "moments_in_the_atoms'_spheres_μB": {"C#3": 0.37}, "least_gap_within_one_spin_at_the_k_point_eV": 0.49, "energies_of_other_net_spins_above_it_unrelaxed_eV": {"3 μB": 1.89}}, "top_of_the_host's_phonon_bands_in_r²SCAN": "956 cm⁻¹, from the force constants of a perfect cell of 160 sites. Those lack the long-range field of the longest longitudinal optical waves, which may lie higher, or in a gap. Without that field a gap among the optical bands can also close, and a mode in it then isn't listed.", "local_modes": [{"r²SCAN_wavenumber_cm⁻¹": 2960, "degeneracy": 1, "lies": "210% above the host's phonon bands", "motion": "It mainly stretches C#2–H#1.", "shares_of_its_kinetic_energy": {"H#1": 0.93, "C#2": 0.07}, "moves_for_a_longest_of_1": {"H#1": "0.82 -0.46 0.35", "C#2": "-0.07 0.04 -0.03"}, "changes_of_bonds_with_those_moves": {"H#1–C#2": 1.08}, "direction_of_H#1's_move": "70° from the c axis", "isotopes_in_r²SCAN": [{"change": "D in place of H at H#1", "wavenumber_cm⁻¹": 2171, "shift_cm⁻¹": -789.0, "ratio_of_H's_to_D's": 1.363}, {"change": "¹³C in place of ¹²C at C#2", "wavenumber_cm⁻¹": 2952, "shift_cm⁻¹": -8.3}], "anharmonic_in_r²SCAN": {"fundamental_cm⁻¹": 2806, "change_from_the_harmonic_%": -5.2, "first_overtone_cm⁻¹": 5452, "fundamental_with_D_cm⁻¹": 2089, "ratio_of_H's_to_D's": 1.344, "change_in_C#2–H#1_in_Å_and_energy_in_eV": ["-0.282 2.202", "-0.141 0.399", "0.000 0.000", "0.141 0.224", "0.282 0.684", "0.423 1.178", "0.563 1.609"]}, "by_method_cm⁻¹": {"r²SCAN": 2960, "HSE06": 2971, "PBEsol": 2826, "RPBE": 2922}, "methods'_range_as_%_of_their_mean": 5.0}, {"r²SCAN_wavenumber_cm⁻¹": 1045, "degeneracy": 1, "lies": "9% above the host's phonon bands", "motion": "H#1 moves across its bond to C#2: a bend, or wag.", "shares_of_its_kinetic_energy": {"H#1": 0.76, "C#2": 0.18}, "moves_for_a_longest_of_1": {"H#1": "0.23 0.83 0.52", "C#2": "-0.04 -0.11 -0.08"}, "direction_of_H#1's_move": "59° from the c axis", "isotopes_in_r²SCAN": [{"change": "D in place of H at H#1", "no_value": "It then mixes with other modes, or no longer counts as local."}, {"change": "¹³C in place of ¹²C at C#2", "wavenumber_cm⁻¹": 1039, "shift_cm⁻¹": -6.8}], "by_method_cm⁻¹": {"r²SCAN": 1045, "HSE06": 1050, "PBEsol": 986, "RPBE": 1000}, "methods'_range_as_%_of_their_mean": 6.3}, {"r²SCAN_wavenumber_cm⁻¹": 1001, "degeneracy": 1, "lies": "5% above the host's phonon bands, but so near them that the longest longitudinal optical waves, which the cell lacks, may reach it", "motion": "H#1 moves across its bond to C#2: a bend, or wag.", "shares_of_its_kinetic_energy": {"H#1": 0.56, "C#2": 0.28}, "moves_for_a_longest_of_1": {"H#1": "-0.53 -0.36 0.77", "C#2": "0.10 0.07 -0.16"}, "direction_of_H#1's_move": "40° from the c axis", "isotopes_in_r²SCAN": [{"change": "D in place of H at H#1", "no_value": "It then mixes with other modes, or no longer counts as local."}, {"change": "¹³C in place of ¹²C at C#2", "wavenumber_cm⁻¹": 991, "shift_cm⁻¹": -9.9}], "by_method_cm⁻¹": {"r²SCAN": 1001, "HSE06": 1005, "PBEsol": 960, "RPBE": 977}, "methods'_range_as_%_of_their_mean": 4.5}], "light_atoms_in_r²SCAN": [{"atom": "H#1", "neighbours_Å": {"C#2": 1.1}, "principal_axes": [{"axis": "-0.82 0.46 -0.35", "force_constant_eV/Å²": 30.2, "own_wavenumber_cm⁻¹": 2854, "quartiles_cm⁻¹": [2960, 2960, 2960]}, {"axis": "0.27 0.84 0.48", "force_constant_eV/Å²": 3.61, "own_wavenumber_cm⁻¹": 986, "quartiles_cm⁻¹": [1050, 1050, 1050]}, {"axis": "0.51 0.30 -0.81", "force_constant_eV/Å²": 3.11, "own_wavenumber_cm⁻¹": 916, "quartiles_cm⁻¹": [810, 1000, 1000]}], "harmonic_zero_point_energy_saved_by_D_meV": 84}], "bonds_by_method_Å": {"H#1–C#2": {"r²SCAN": 1.1, "HSE06": 1.101, "PBEsol": 1.117, "RPBE": 1.105}}, "host_crystal": {"primitive_cell_Å": ["3.0779 0.0000 0.0000", "-1.5390 2.6655 0.0000", "0.0000 0.0000 10.0772"], "supercell_matrices": {"96 sites": [[4, 2, 0], [-2, 2, 0], [1, 2, 1]]}}, "run_times": ["r²SCAN relaxation, force constants and local modes, in VASP, in the small cell (96 atoms): 3,053 s on 16 vCPUs (Intel Xeon).", "HSE06 relaxation and displacements, in VASP, in the small cell (96 atoms): 2,174 s on 32 vCPUs (AMD EPYC).", "PBEsol relaxation and displacements, in VASP, in the small cell (96 atoms): 570 s on 16 vCPUs (Intel Xeon).", "RPBE relaxation and displacements, in VASP, in the small cell (96 atoms): 964 s on 16 vCPUs (AMD EPYC).", "r²SCAN single point at another spin, in VASP, in the small cell (96 atoms): 143 s on 16 vCPUs (AMD EPYC)."]}